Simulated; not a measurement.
{"series": "Reactions of TiH3Br in the gas: exchange at Ti–Br", "what_changes": "the other molecule", "about": "These values are gathered from the members' own records, and the series may have further members that aren't given here. A pair of members is compared in the methods that have both. The methods disagree on it if two put it in opposite orders, each by more than any stated margin, and it's otherwise too close to tell if one is within that margin. Signs are counted likewise. A percentage is null where the mean size is within the margin. Agreement between methods doesn't show that they're right.", "quantities": [{"quantity": "the reaction's enthalpy at 298 K, in kJ/mol", "methods_and_checks": ["Single points in def2-TZVPD in PySCF, on ωB97X-D3(BJ) structures (or in a few cases ωB97X-V's) that the learned potential OrbMol-v2 proposed, with harmonic thermal terms. Each is one reaction of free molecules in the gas, which was listed by rule, and the pair may react faster in another way. Against measurements on small molecules, ωB97M-V missed three of our five marks. Its reaction enthalpies are off by 7 kJ/mol on average (8%) in 27 cases with no transition metal, which passed, and by 20 (24%) in 14 with one, which missed. Its 16 rates of abstraction are off threefold on average, which passed. Its 12 other rates are off twentyfold, and their changes between like cases by 106%, which missed. The worst are its only two of transition metals: Ti(NMe2)4 with NH3 is ten million times too slow, for no known reason, and Fe(CO)4 with H2, which changes spin, 20,000 times too fast. Its 20 activation energies are off by 7 kJ/mol (42%), which missed. In that order CCSD(T), which lacks that Ti case, is off by 6%, 16%, elevenfold, eightfold and 21%. Four more cases have no calculated rate. Nearly all the rates are of silanes and germanes, and none is of Mo, W, Ru, Rh or Ir, nor of an exchange between centres, a silylation, an addition to an oxo or a transfer of O."], "members": [{"member": "TiH3Br + AlH3 → TiH4 + AlH2Br", "note": "Its own record has doubts.", "ωB97M-V": 44.3, "PW6B95-D3(BJ)": 51.9, "PBE0-D3(BJ)": 51.2, "r²SCAN-D4": 56.2}, {"member": "TiH3Br + BH3 → TiH4 + BH2Br", "note": "Its own record has doubts.", "ωB97M-V": 117.6, "PW6B95-D3(BJ)": 122.7, "PBE0-D3(BJ)": 120.8, "r²SCAN-D4": 128.2}, {"member": "TiH3Br + H2 → TiH4 + HBr", "ωB97M-V": 193.2, "PW6B95-D3(BJ)": 203.9, "PBE0-D3(BJ)": 200.8, "r²SCAN-D4": 213.1}, {"member": "TiH3Br + SiH4 → TiH4 + SiH3Br", "ωB97M-V": 122.0, "PW6B95-D3(BJ)": 130.6, "PBE0-D3(BJ)": 128.9, "r²SCAN-D4": 137.5}], "agreement": {"margin": 4.0, "all methods": {"on_each_member's_sign": {"agree": 4, "disagree": 0}, "on_each_pair's_order": {"agree": 6, "disagree": 0}}, "PW6B95-D3(BJ) against ωB97M-V": {"on_each_member's_sign": {"agree": 4, "disagree": 0}, "on_each_pair's_order": {"agree": 6, "disagree": 0}, "mean_difference": 8.0, "mean_absolute_difference_as_percent_of_the_mean_size": 6.7, "mean_absolute_difference_in_changes_between_members_as_percent_of_their_mean_size": 3.9}, "PBE0-D3(BJ) against ωB97M-V": {"on_each_member's_sign": {"agree": 4, "disagree": 0}, "on_each_pair's_order": {"agree": 6, "disagree": 0}, "mean_difference": 6.15, "mean_absolute_difference_as_percent_of_the_mean_size": 5.2, "mean_absolute_difference_in_changes_between_members_as_percent_of_their_mean_size": 2.9}, "r²SCAN-D4 against ωB97M-V": {"on_each_member's_sign": {"agree": 4, "disagree": 0}, "on_each_pair's_order": {"agree": 6, "disagree": 0}, "mean_difference": 14.5, "mean_absolute_difference_as_percent_of_the_mean_size": 12.1, "mean_absolute_difference_in_changes_between_members_as_percent_of_their_mean_size": 7.0}}}]}